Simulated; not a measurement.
{"series": "Pd clusters on Mo(110)", "what_changes": "the number of atoms", "about": "These values are gathered from the members' own records, and the series may have further members that aren't given here. A pair of members is compared in the methods that have both. The methods disagree on it if two put it in opposite orders, each by more than any stated margin, and it's otherwise too close to tell if one is within that margin. Signs are counted likewise. A percentage is null where the mean size is within the margin. Agreement between methods doesn't show that they're right.", "quantities": [{"quantity": "binding of the last atom, against a lone adatom, in eV", "methods_and_checks": ["Slab DFT in our DFT code, on the lowest flat and heaped clusters that a search with learned potentials and DFT found. Each semilocal method relaxed those, and any hybrid's or VASP's values are single points. A positive binding is a gain. One that breaks or much stretches a bond of the slab counts as reacted, and is used only where no other was found, or where most clusters react. A cluster is heaped if an atom sits on top of others, or stands over 1.2 Å above one and clearly further from the slab, so an upright one counts. Any other is called flat, and can be tilted, puckered or even three-dimensional. Either may be a saddle. This method missed our own marks against measurements. In r²SCAN+rVV10, dimers' binding on metals had a median error of 47% (0.09 eV; always guessing the measured median gives 34%), too strong in 6 of 14, with the right sign in 10 of 11 changes over 0.1 eV. Lone atoms' binding, nearly all on metals, had a median error of 26% (0.53 eV; always guessing the measured median gives 15%), too strong in 21 of 26, with the right sign in 48 of 62 changes over 0.1 eV. Whether the flat cluster of six is the lower gave the observed wetting in 50 of 59 pairs, and wrongly said 'wets' in 9 and 'does not wet' in 0, while guessing that metals alone are wetted gets 50. No nitride, silica or passivated face was among these. The search can miss a form's lowest cluster, and the slab, its mesh or a sheet's cell can be too small. A search of twice the effort from another seed, on 25 random pairs whose surface mostly stays intact, ended over 0.1 eV lower for 8 of 129 structures and as much higher for 1 (by at most 1.2 eV, or 11% of that one's binding against free atoms). It found 6 forms that the first hadn't, and missed 3. With a denser mesh (and a metal one layer thicker) or a wider sheet, the binding per atom of 12 clusters of four against free atoms moved by at most 0.09 eV (2%). Heaped less flat moved by at most 0.11 eV (10% of its mean size), but for one case whose new search missed the lowest heap, by 2.0 eV."], "members": [{"member": "2 atoms", "note": "Its own record lists doubts.", "r²SCAN+rVV10": 0.12, "RPBE": 0.03, "PBEsol": 0.14}, {"member": "3 atoms", "note": "Its own record lists doubts.", "r²SCAN+rVV10": 0.19, "RPBE": 0.08, "PBEsol": 0.21}, {"member": "4 atoms", "note": "Its own record lists doubts.", "r²SCAN+rVV10": 0.19, "RPBE": 0.09, "PBEsol": 0.22}, {"member": "5 atoms", "note": "Its own record lists doubts.", "r²SCAN+rVV10": 0.23, "RPBE": 0.12, "PBEsol": 0.25}, {"member": "6 atoms", "note": "Its own record lists doubts.", "r²SCAN+rVV10": 0.21, "RPBE": 0.1, "PBEsol": 0.23}], "agreement": {"margin": 0.05, "all methods": {"on_each_member's_sign": {"agree": 4, "disagree": 0, "too_close_to_tell": 1}, "on_each_pair's_order": {"agree": 3, "disagree": 0, "too_close_to_tell": 7}}, "RPBE against r²SCAN+rVV10": {"on_each_member's_sign": {"agree": 4, "disagree": 0, "too_close_to_tell": 1}, "on_each_pair's_order": {"agree": 3, "disagree": 0, "too_close_to_tell": 7}, "mean_difference": -0.104, "mean_absolute_difference_as_percent_of_the_mean_size": 55.3, "mean_absolute_difference_in_changes_between_members_as_percent_of_their_mean_size": null}, "PBEsol against r²SCAN+rVV10": {"on_each_member's_sign": {"agree": 5, "disagree": 0}, "on_each_pair's_order": {"agree": 4, "disagree": 0, "too_close_to_tell": 6}, "mean_difference": 0.022, "mean_absolute_difference_as_percent_of_the_mean_size": 11.7, "mean_absolute_difference_in_changes_between_members_as_percent_of_their_mean_size": null}}}, {"quantity": "energy per atom over the bulk metal, in eV", "methods_and_checks": ["Slab DFT in our DFT code, on the lowest flat and heaped clusters that a search with learned potentials and DFT found. Each semilocal method relaxed those, and any hybrid's or VASP's values are single points. A positive binding is a gain. One that breaks or much stretches a bond of the slab counts as reacted, and is used only where no other was found, or where most clusters react. A cluster is heaped if an atom sits on top of others, or stands over 1.2 Å above one and clearly further from the slab, so an upright one counts. Any other is called flat, and can be tilted, puckered or even three-dimensional. Either may be a saddle. This method missed our own marks against measurements. In r²SCAN+rVV10, dimers' binding on metals had a median error of 47% (0.09 eV; always guessing the measured median gives 34%), too strong in 6 of 14, with the right sign in 10 of 11 changes over 0.1 eV. Lone atoms' binding, nearly all on metals, had a median error of 26% (0.53 eV; always guessing the measured median gives 15%), too strong in 21 of 26, with the right sign in 48 of 62 changes over 0.1 eV. Whether the flat cluster of six is the lower gave the observed wetting in 50 of 59 pairs, and wrongly said 'wets' in 9 and 'does not wet' in 0, while guessing that metals alone are wetted gets 50. No nitride, silica or passivated face was among these. The search can miss a form's lowest cluster, and the slab, its mesh or a sheet's cell can be too small. A search of twice the effort from another seed, on 25 random pairs whose surface mostly stays intact, ended over 0.1 eV lower for 8 of 129 structures and as much higher for 1 (by at most 1.2 eV, or 11% of that one's binding against free atoms). It found 6 forms that the first hadn't, and missed 3. With a denser mesh (and a metal one layer thicker) or a wider sheet, the binding per atom of 12 clusters of four against free atoms moved by at most 0.09 eV (2%). Heaped less flat moved by at most 0.11 eV (10% of its mean size), but for one case whose new search missed the lowest heap, by 2.0 eV."], "members": [{"member": "2 atoms", "note": "Its own record lists doubts.", "r²SCAN+rVV10": -0.43, "RPBE": -0.69, "PBEsol": -0.44}, {"member": "3 atoms", "note": "Its own record lists doubts.", "r²SCAN+rVV10": -0.47, "RPBE": -0.71, "PBEsol": -0.49}, {"member": "4 atoms", "note": "Its own record lists doubts.", "r²SCAN+rVV10": -0.49, "RPBE": -0.72, "PBEsol": -0.51}, {"member": "5 atoms", "note": "Its own record lists doubts.", "r²SCAN+rVV10": -0.51, "RPBE": -0.74, "PBEsol": -0.54}, {"member": "6 atoms", "note": "Its own record lists doubts.", "r²SCAN+rVV10": -0.53, "RPBE": -0.74, "PBEsol": -0.55}], "agreement": {"margin": 0.04, "all methods": {"on_each_member's_sign": {"agree": 5, "disagree": 0}, "on_each_pair's_order": {"agree": 2, "disagree": 0, "too_close_to_tell": 8}}, "RPBE against r²SCAN+rVV10": {"on_each_member's_sign": {"agree": 5, "disagree": 0}, "on_each_pair's_order": {"agree": 2, "disagree": 0, "too_close_to_tell": 8}, "mean_difference": -0.234, "mean_absolute_difference_as_percent_of_the_mean_size": 48.1, "mean_absolute_difference_in_changes_between_members_as_percent_of_their_mean_size": 45.8}, "PBEsol against r²SCAN+rVV10": {"on_each_member's_sign": {"agree": 5, "disagree": 0}, "on_each_pair's_order": {"agree": 4, "disagree": 0, "too_close_to_tell": 6}, "mean_difference": -0.02, "mean_absolute_difference_as_percent_of_the_mean_size": 4.1, "mean_absolute_difference_in_changes_between_members_as_percent_of_their_mean_size": 16.7}}}, {"quantity": "heaped less flat, for the whole cluster (positive if flat is lower), in eV", "methods_and_checks": ["Slab DFT in our DFT code, on the lowest flat and heaped clusters that a search with learned potentials and DFT found. Each semilocal method relaxed those, and any hybrid's or VASP's values are single points. A positive binding is a gain. One that breaks or much stretches a bond of the slab counts as reacted, and is used only where no other was found, or where most clusters react. A cluster is heaped if an atom sits on top of others, or stands over 1.2 Å above one and clearly further from the slab, so an upright one counts. Any other is called flat, and can be tilted, puckered or even three-dimensional. Either may be a saddle. This method missed our own marks against measurements. In r²SCAN+rVV10, dimers' binding on metals had a median error of 47% (0.09 eV; always guessing the measured median gives 34%), too strong in 6 of 14, with the right sign in 10 of 11 changes over 0.1 eV. Lone atoms' binding, nearly all on metals, had a median error of 26% (0.53 eV; always guessing the measured median gives 15%), too strong in 21 of 26, with the right sign in 48 of 62 changes over 0.1 eV. Whether the flat cluster of six is the lower gave the observed wetting in 50 of 59 pairs, and wrongly said 'wets' in 9 and 'does not wet' in 0, while guessing that metals alone are wetted gets 50. No nitride, silica or passivated face was among these. The search can miss a form's lowest cluster, and the slab, its mesh or a sheet's cell can be too small. A search of twice the effort from another seed, on 25 random pairs whose surface mostly stays intact, ended over 0.1 eV lower for 8 of 129 structures and as much higher for 1 (by at most 1.2 eV, or 11% of that one's binding against free atoms). It found 6 forms that the first hadn't, and missed 3. With a denser mesh (and a metal one layer thicker) or a wider sheet, the binding per atom of 12 clusters of four against free atoms moved by at most 0.09 eV (2%). Heaped less flat moved by at most 0.11 eV (10% of its mean size), but for one case whose new search missed the lowest heap, by 2.0 eV."], "members": [{"member": "4 atoms", "note": "Its own record lists doubts.", "r²SCAN+rVV10": 2.04, "RPBE": 1.81, "PBEsol": 1.99}, {"member": "5 atoms", "note": "Its own record lists doubts.", "r²SCAN+rVV10": 1.72, "RPBE": 1.66, "PBEsol": 1.65}, {"member": "6 atoms", "note": "Its own record lists doubts.", "r²SCAN+rVV10": 1.74, "RPBE": 1.68, "PBEsol": 1.69}], "agreement": {"margin": 0.05, "all methods": {"on_each_member's_sign": {"agree": 3, "disagree": 0}, "on_each_pair's_order": {"agree": 2, "disagree": 0, "too_close_to_tell": 1}}, "RPBE against r²SCAN+rVV10": {"on_each_member's_sign": {"agree": 3, "disagree": 0}, "on_each_pair's_order": {"agree": 2, "disagree": 0, "too_close_to_tell": 1}, "mean_difference": -0.117, "mean_absolute_difference_as_percent_of_the_mean_size": 6.4, "mean_absolute_difference_in_changes_between_members_as_percent_of_their_mean_size": 53.1}, "PBEsol against r²SCAN+rVV10": {"on_each_member's_sign": {"agree": 3, "disagree": 0}, "on_each_pair's_order": {"agree": 2, "disagree": 0, "too_close_to_tell": 1}, "mean_difference": -0.0567, "mean_absolute_difference_as_percent_of_the_mean_size": 3.1, "mean_absolute_difference_in_changes_between_members_as_percent_of_their_mean_size": 6.3}}}]}